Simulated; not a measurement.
{"series": "Wet etching by HO₂⁻, as an oxidant, with 3 further water molecules: SiH₂(OH) bound to a dopant", "what_changes": "the group that leaves", "about": "These values are gathered from the members' own records, and the series may have further members that aren't given here. A pair of members is compared in the methods that have both. The methods disagree on it if two put it in opposite orders, each by more than any stated margin, and it's otherwise too close to tell if one is within that margin. Signs are counted likewise. A percentage is null where the mean size is within the margin. Agreement between methods doesn't show that they're right.", "quantities": [{"quantity": "the free-energy barrier at 25 °C, in kJ/mol, as the largest rise from the separate reactants, their complex or an intermediate", "methods_and_checks": ["Each cluster is a free molecule, whose name gives the bond that breaks after a dash, or as atoms 1 and 2 of its SMILES, and one step's rate isn't a film's etch rate. The functionals' values are def2-TZVPD single points by PySCF 2.15.1, in SMD water unless another continuum is named, on B3LYP-D4's structures, which a learned potential proposed, and with B3LYP-D4's vibrations. Any CCSD(T) is Psi4 1.11's DLPNO, with MP2's correction to the basis limit and ωB97M-V's solvation. The separate reactants are the cluster alone, and the etchant with its waters, each at 1 mol/L but for water, which is pure. Every method's barrier is along the path whose top is the lowest found by ωB97M-V, though it may start from a minimum beside that path, and every method's highest free energy is on that same path, which needn't be the lowest by the other methods. These calculations missed their check against measurements. ωB97M-V's barriers are 13 kJ/mol (17%) off on average for molecules in water, and order 49 of 53 clearly different pairs rightly, but its differences are about as far off as the measured ones are large. Against films' etch rates it's 27 kJ/mol (30%) off for Si, Ge and their compounds, and 44 (54%) too low for metals' oxides. It orders only 24 of 35 clear pairs of films rightly, and wrongly makes nitride faster than silica in dilute HF, and Ge slower than Si in H₂O₂.", "In our oxidations by peroxides, ωB97M-V is on average 14 kJ/mol (about 12% of the barrier) above CCSD(T) at 100 highest saddles whose O–O is over 1.7 Å, by up to 49, but on average level with it at 292 shorter ones. So a barrier with a long O–O is probably too high, and its choice between two mechanisms with unlike O–O lengths is unreliable.", "The products' complex is the lowest oxidised form that was found, which may lie further steps beyond the last saddle."], "members": [{"member": "SiH₂(OH)–SiH₃", "note": "Oxidation in several steps.", "ωB97M-V": 31.4, "PBE0-D3(BJ)": 33.9, "r²SCAN-D4": 30.0, "LC-ωPBE-D3(BJ)": 57.1, "CCSD(T)": 33.8, "ωB97M-V in C-PCM": 24.5}, {"member": "SiH₂(OH)–BH₃⁻", "note": "Oxidation in one step. Its record lists a doubt.", "ωB97M-V": 101.2, "PBE0-D3(BJ)": 93.3, "r²SCAN-D4": 57.7, "LC-ωPBE-D3(BJ)": 126.0, "CCSD(T)": 90.4, "ωB97M-V in C-PCM": 100.0}, {"member": "SiH₂(OH)–PH₂", "note": "Oxidation in several steps.", "ωB97M-V": 47.8, "PBE0-D3(BJ)": 41.8, "r²SCAN-D4": 36.8, "LC-ωPBE-D3(BJ)": 74.9, "CCSD(T)": 40.1, "ωB97M-V in C-PCM": 44.7}, {"member": "SiH₂(OH)–AsH₂", "note": "Oxidation in several steps.", "ωB97M-V": 39.9, "PBE0-D3(BJ)": 41.9, "r²SCAN-D4": 38.1, "LC-ωPBE-D3(BJ)": 62.1, "CCSD(T)": 40.0, "ωB97M-V in C-PCM": 34.4}], "agreement": {"margin": 4.0, "all methods": {"on_each_member's_sign": {"agree": 4, "disagree": 0}, "on_each_pair's_order": {"agree": 5, "disagree": 0, "too_close_to_tell": 1}}, "PBE0-D3(BJ) against ωB97M-V": {"on_each_member's_sign": {"agree": 4, "disagree": 0}, "on_each_pair's_order": {"agree": 5, "disagree": 0, "too_close_to_tell": 1}, "mean_difference": -2.35, "mean_absolute_difference_as_percent_of_the_mean_size": 8.4, "mean_absolute_difference_in_changes_between_members_as_percent_of_their_mean_size": 18.0}, "r²SCAN-D4 against ωB97M-V": {"on_each_member's_sign": {"agree": 4, "disagree": 0}, "on_each_pair's_order": {"agree": 5, "disagree": 0, "too_close_to_tell": 1}, "mean_difference": -14.4, "mean_absolute_difference_as_percent_of_the_mean_size": 26.2, "mean_absolute_difference_in_changes_between_members_as_percent_of_their_mean_size": 62.4}, "LC-ωPBE-D3(BJ) against ωB97M-V": {"on_each_member's_sign": {"agree": 4, "disagree": 0}, "on_each_pair's_order": {"agree": 6, "disagree": 0}, "mean_difference": 25.0, "mean_absolute_difference_as_percent_of_the_mean_size": 45.3, "mean_absolute_difference_in_changes_between_members_as_percent_of_their_mean_size": 7.2}, "CCSD(T) against ωB97M-V": {"on_each_member's_sign": {"agree": 4, "disagree": 0}, "on_each_pair's_order": {"agree": 5, "disagree": 0, "too_close_to_tell": 1}, "mean_difference": -4.0, "mean_absolute_difference_as_percent_of_the_mean_size": 9.5, "mean_absolute_difference_in_changes_between_members_as_percent_of_their_mean_size": 21.8}, "ωB97M-V in C-PCM against ωB97M-V": {"on_each_member's_sign": {"agree": 4, "disagree": 0}, "on_each_pair's_order": {"agree": 6, "disagree": 0}, "mean_difference": -4.17, "mean_absolute_difference_as_percent_of_the_mean_size": 7.6, "mean_absolute_difference_in_changes_between_members_as_percent_of_their_mean_size": 9.0}}}, {"quantity": "the path's highest free energy above the separate reactants at 25 °C, in kJ/mol", "methods_and_checks": ["Each cluster is a free molecule, whose name gives the bond that breaks after a dash, or as atoms 1 and 2 of its SMILES, and one step's rate isn't a film's etch rate. The functionals' values are def2-TZVPD single points by PySCF 2.15.1, in SMD water unless another continuum is named, on B3LYP-D4's structures, which a learned potential proposed, and with B3LYP-D4's vibrations. Any CCSD(T) is Psi4 1.11's DLPNO, with MP2's correction to the basis limit and ωB97M-V's solvation. The separate reactants are the cluster alone, and the etchant with its waters, each at 1 mol/L but for water, which is pure. Every method's barrier is along the path whose top is the lowest found by ωB97M-V, though it may start from a minimum beside that path, and every method's highest free energy is on that same path, which needn't be the lowest by the other methods. These calculations missed their check against measurements. ωB97M-V's barriers are 13 kJ/mol (17%) off on average for molecules in water, and order 49 of 53 clearly different pairs rightly, but its differences are about as far off as the measured ones are large. Against films' etch rates it's 27 kJ/mol (30%) off for Si, Ge and their compounds, and 44 (54%) too low for metals' oxides. It orders only 24 of 35 clear pairs of films rightly, and wrongly makes nitride faster than silica in dilute HF, and Ge slower than Si in H₂O₂.", "In our oxidations by peroxides, ωB97M-V is on average 14 kJ/mol (about 12% of the barrier) above CCSD(T) at 100 highest saddles whose O–O is over 1.7 Å, by up to 49, but on average level with it at 292 shorter ones. So a barrier with a long O–O is probably too high, and its choice between two mechanisms with unlike O–O lengths is unreliable.", "The products' complex is the lowest oxidised form that was found, which may lie further steps beyond the last saddle."], "members": [{"member": "SiH₂(OH)–SiH₃", "ωB97M-V": 31.4, "PBE0-D3(BJ)": 32.0, "r²SCAN-D4": 25.8, "LC-ωPBE-D3(BJ)": 57.1, "CCSD(T)": 33.8, "ωB97M-V in C-PCM": 22.6}, {"member": "SiH₂(OH)–BH₃⁻", "ωB97M-V": 101.2, "PBE0-D3(BJ)": 93.3, "r²SCAN-D4": 57.7, "LC-ωPBE-D3(BJ)": 126.0, "CCSD(T)": 90.4, "ωB97M-V in C-PCM": 100.0}, {"member": "SiH₂(OH)–PH₂", "ωB97M-V": 47.2, "PBE0-D3(BJ)": 36.1, "r²SCAN-D4": 29.3, "LC-ωPBE-D3(BJ)": 74.9, "CCSD(T)": 37.8, "ωB97M-V in C-PCM": 38.5}, {"member": "SiH₂(OH)–AsH₂", "ωB97M-V": 39.9, "PBE0-D3(BJ)": 39.2, "r²SCAN-D4": 34.1, "LC-ωPBE-D3(BJ)": 62.1, "CCSD(T)": 40.0, "ωB97M-V in C-PCM": 29.6}], "agreement": {"margin": 4.0, "all methods": {"on_each_member's_sign": {"agree": 4, "disagree": 0}, "on_each_pair's_order": {"agree": 4, "disagree": 1, "too_close_to_tell": 1}}, "PBE0-D3(BJ) against ωB97M-V": {"on_each_member's_sign": {"agree": 4, "disagree": 0}, "on_each_pair's_order": {"agree": 5, "disagree": 0, "too_close_to_tell": 1}, "mean_difference": -4.78, "mean_absolute_difference_as_percent_of_the_mean_size": 9.2, "mean_absolute_difference_in_changes_between_members_as_percent_of_their_mean_size": 19.5}, "r²SCAN-D4 against ωB97M-V": {"on_each_member's_sign": {"agree": 4, "disagree": 0}, "on_each_pair's_order": {"agree": 4, "disagree": 1, "too_close_to_tell": 1}, "mean_difference": -18.2, "mean_absolute_difference_as_percent_of_the_mean_size": 33.1, "mean_absolute_difference_in_changes_between_members_as_percent_of_their_mean_size": 58.1}, "LC-ωPBE-D3(BJ) against ωB97M-V": {"on_each_member's_sign": {"agree": 4, "disagree": 0}, "on_each_pair's_order": {"agree": 6, "disagree": 0}, "mean_difference": 25.1, "mean_absolute_difference_as_percent_of_the_mean_size": 45.7, "mean_absolute_difference_in_changes_between_members_as_percent_of_their_mean_size": 8.0}, "CCSD(T) against ωB97M-V": {"on_each_member's_sign": {"agree": 4, "disagree": 0}, "on_each_pair's_order": {"agree": 4, "disagree": 0, "too_close_to_tell": 2}, "mean_difference": -4.43, "mean_absolute_difference_as_percent_of_the_mean_size": 10.3, "mean_absolute_difference_in_changes_between_members_as_percent_of_their_mean_size": 22.7}, "ωB97M-V in C-PCM against ωB97M-V": {"on_each_member's_sign": {"agree": 4, "disagree": 0}, "on_each_pair's_order": {"agree": 6, "disagree": 0}, "mean_difference": -7.25, "mean_absolute_difference_as_percent_of_the_mean_size": 13.2, "mean_absolute_difference_in_changes_between_members_as_percent_of_their_mean_size": 12.6}}}]}